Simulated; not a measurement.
{"formula": "Mg2Rh4GaSi", "space_group": "P4/mmm", "property": "orbital make-up of the electronic states", "method": {"name": "r²SCAN, with Löwdin's projections of the states", "program": "our DFT code", "known_error": "In our tests on 61 crystals, our DFT code and VASP agreed within 0.05 eV on a centre and 1 point on a share nine times in ten, but another choice of orbitals often changes a share by 10 to 60% of itself, and typically moves a centre by 0.1 eV, or by 0.3 for an early metal's d and 0.7 for a metal's p."}, "notes": ["Our DFT code projects the states on free atoms' orbitals, made orthogonal by Löwdin's method, and our own script averages over energy, so counts and shares are approximate.", "A shell's centre is the mean energy of the middle 80% of its filled states, over all its element's atoms, and its marks are the means around their 10% and 90% points. Its count includes its share of the bonds, so a formally empty shell has one too.", "Energies are from the Fermi level, and states are counted down to −12 eV, or −17 for Ga 4s, Ga 4p and Si 3p. A shell may have gaps between its marks, so its centre is a mean and needn't be a level. Weight in a distant band can pull a mark far out, and the centre too.", "Densities of states are of both spins, and are converged to about 5%, except beside narrow peaks and in dips. Those at the Fermi level are averaged over about 0.1 eV, so beside a steep edge they take in its tail.", "The rest of the states lies in shells that aren't named, such as most elements' outer s, or in no orbital, as between the atoms. Most metals' empty p shells aren't projected on, so their neighbours' counts and shares take in part of that weight."], "values": {"filled_shells": {"Rh 4d": {"electrons_per_atom": 8.6, "centre_eV": -2.77, "lower_mark_eV": -4.9, "upper_mark_eV": -1.3}, "Ga 4s": {"electrons_per_atom": 1.2, "centre_eV": -7.53, "lower_mark_eV": -8.5, "upper_mark_eV": -3.0}, "Ga 4p": {"electrons_per_atom": 2.4, "centre_eV": -3.86, "lower_mark_eV": -6.1, "upper_mark_eV": -1.2}, "Si 3p": {"electrons_per_atom": 2.9, "centre_eV": -4.61, "lower_mark_eV": -6.1, "upper_mark_eV": -1.6}}, "states_at_the_fermi_level_per_eV_per_atom": 0.19, "mean_states_per_eV_per_atom_in_ranges_from_the_fermi_level": {"−1.5 to 0 eV": 0.56, "−0.3 to 0 eV": 0.21, "0 to 0.3 eV": 0.15, "0 to 1.5 eV": 0.34}, "shares_at_the_fermi_level_percent": {"Rh 4d": 69, "Si 3p": 8, "Ga 4p": 7, "Ga 4s": 2, "the rest": 14}, "states_at_the_fermi_level_per_eV_per_atom_of_its_element": {"Rh 4d": 0.26, "Ga 4s": 0.028, "Ga 4p": 0.11, "Si 3p": 0.12}}, "structure": {"cell": {"a": 4.236, "c": 6.018}, "sites": [["Mg", "1a", 0, 0, 0], ["Mg", "1d", 0.5, 0.5, 0.5], ["Rh", "4i", 0, 0.5, 0.2421], ["Ga", "1b", 0, 0, 0.5], ["Si", "1c", 0.5, 0.5, 0]], "relaxed_in": "r²SCAN", "starting_structure": "a guess, made by putting other elements into another crystal's structure, and relaxing or resizing it with learned potentials"}, "ground_state": {"method": "r²SCAN", "program": "our DFT code", "energy_above_hull_meV_per_atom": 0, "magnetic_order": "none"}, "notes_on_the_results": {"notes": ["Within 1.5 eV of the Fermi level the density of states, per eV and atom and averaged over about 0.1 eV, is highest (1.47) at the lower end of that range. Within 1.5 eV of the Fermi level it is lowest (0.14) at +0.20 eV."]}, "run_times": {"this_property": ["Our DFT code, r²SCAN single point with density of states (8 atoms, 486 k-points, 2,816-point k-mesh for the density of states): 12 s on 16 vCPUs (AMD EPYC)."]}}